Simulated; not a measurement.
{"material": "amorphous Si₆₅Ta₁₃Y₁₂Al₁₀ oxide", "family": "silicate, aluminate and oxynitride glasses", "design": {"Al": 10, "Mg": 0, "Sr": 0, "La": 0, "Y": 12, "Sc": 0, "Ta": 13, "Ti": 0, "nitrogen": 0}, "nominal_atomic_percent": {"Si": 22.0, "Ta": 4.4, "Y": 4.06, "Al": 3.38, "O": 66.16}, "method": "One small cell of this glass, which a learned potential quenched from the melt. r²SCAN in the DFT code relaxed the atoms without spin, in a cell whose volume the potential had set, and HSE06 was run on the result. A gap lies between a cell's highest filled and lowest empty levels at Γ, so tail and defect states count. The formation energy is from the elements' crystals and O₂ and N₂ molecules, with no correction. The quench is many orders of magnitude faster than any real melt's, and the glass has no hydrogen or pores, so a deposited film may be denser or lighter. This composition may crystallise or unmix when it is really melted.", "check_against_measurements": "None of these values has been checked against measurements.", "atoms_in_the_cell": {"Al": 3, "O": 54, "Si": 18, "Ta": 3, "Y": 4}, "shows_crystalline_order": false, "formation_energy_ev_per_atom": -3.05, "r2scan_gap_ev": 4.363, "hse06_gap_ev": 5.569, "relaxation": {"converged": true, "steps": 9, "energy_change_ev": -0.185, "largest_force_left_ev_per_angstrom": 0.06}, "structure_from_the_learned_potential": {"cubic_cell_side_angstrom": 10.683, "positions_angstrom": {"Al": [[2.815, 8.6, 5.5], [0.524, 9.569, 2.563], [10.664, 10.262, 5.471]], "O": [[0.229, 7.691, 10.371], [5.797, 6.455, 7.388], [8.93, 9.841, 5.619], [9.736, 5.521, 1.649], [2.637, 7.458, 4.199], [10.486, 7.97, 2.66], [7.961, 8.869, 10.287], [6.284, 9.285, 5.95], [6.395, 6.518, 10.605], [9.002, 3.426, 4.647], [1.003, 1.306, 8.897], [0.966, 3.373, 7.419], [1.301, 6.387, 8.31], [6.633, 0.451, 4.154], [3.516, 7.635, 6.781], [3.501, 5.051, 7.548], [4.116, 9.737, 4.569], [3.045, 5.169, 2.881], [5.827, 1.824, 0.581], [4.429, 5.744, 5.172], [8.102, 7.673, 6.877], [1.952, 5.123, 5.215], [10.545, 1.12, 6.364], [2.925, 3.733, 9.863], [4.556, 0.18, 2.22], [4.944, 4.682, 1.044], [10.138, 5.325, 6.267], [4.727, 9.109, 10.192], [3.874, 10.552, 8.135], [3.336, 2.502, 1.532], [4.65, 8.271, 2.435], [10.502, 0.006, 3.729], [2.064, 9.331, 9.625], [8.111, 5.762, 8.601], [7.584, 5.212, 6.02], [1.165, 3.775, 1.313], [4.295, 2.515, 7.966], [0.401, 10.22, 0.82], [8.175, 1.716, 2.238], [2.342, 6.081, 0.199], [2.256, 9.681, 2.63], [5.431, 4.424, 9.207], [7.418, 4.112, 0.252], [7.74, 10.098, 7.931], [8.041, 7.379, 1.892], [3.405, 0.669, 10.581], [1.33, 9.326, 5.869], [2.408, 1.409, 6.59], [10.077, 9.779, 9.111], [4.963, 0.968, 6.06], [10.647, 5.182, 10.077], [9.098, 6.103, 4.062], [8.241, 0.839, 10.047], [9.744, 2.907, 0.399]], "Si": [[7.405, 6.241, 7.259], [3.868, 1.175, 7.2], [4.013, 3.915, 8.673], [6.063, 4.96, 10.588], [10.414, 4.322, 0.788], [3.811, 9.534, 2.886], [0.541, 9.309, 10.142], [9.345, 6.842, 2.669], [3.054, 5.932, 4.287], [7.791, 9.211, 6.566], [5.566, 10.492, 5.129], [8.939, 4.926, 5.176], [4.377, 1.324, 1.095], [0.987, 1.707, 7.349], [3.566, 9.99, 9.606], [4.365, 6.286, 6.722], [8.479, 10.068, 9.354], [1.103, 6.369, 9.914]], "Ta": [[1.165, 5.108, 6.894], [3.075, 4.5, 1.126], [7.772, 2.217, 0.575]], "Y": [[1.299, 1.693, 0.224], [6.135, 8.402, 0.943], [8.626, 6.71, 10.382], [8.639, 1.31, 4.295]]}}, "structure_relaxed_by_dft": {"cubic_cell_side_angstrom": 10.683, "positions_angstrom": {"Al": [[2.79, 8.601, 5.501], [0.525, 9.556, 2.563], [10.648, 10.264, 5.448]], "O": [[0.241, 7.693, 10.354], [5.824, 6.491, 7.405], [8.889, 9.897, 5.565], [9.727, 5.505, 1.69], [2.658, 7.472, 4.181], [10.494, 7.956, 2.68], [7.982, 8.861, 10.282], [6.268, 9.289, 5.943], [6.421, 6.505, 10.58], [8.946, 3.413, 4.584], [0.999, 1.357, 8.899], [1.064, 3.346, 7.355], [1.301, 6.351, 8.328], [6.596, 0.463, 4.152], [3.506, 7.638, 6.775], [3.537, 5.077, 7.567], [4.091, 9.774, 4.589], [3.085, 5.163, 2.915], [5.811, 1.819, 0.546], [4.466, 5.771, 5.187], [8.123, 7.666, 6.775], [1.965, 5.192, 5.238], [10.544, 1.119, 6.36], [2.95, 3.772, 9.894], [4.545, 0.225, 2.237], [4.9, 4.761, 1.004], [10.118, 5.238, 6.248], [4.73, 9.13, 10.275], [3.934, 10.541, 8.174], [3.341, 2.529, 1.536], [4.678, 8.327, 2.471], [10.479, 0.02, 3.701], [2.086, 9.332, 9.605], [8.156, 5.816, 8.568], [7.565, 5.179, 6.024], [1.147, 3.778, 1.325], [4.234, 2.514, 8.001], [0.418, 10.209, 0.807], [8.122, 1.588, 2.144], [2.304, 6.082, 0.262], [2.252, 9.706, 2.655], [5.467, 4.389, 9.197], [7.391, 4.104, 0.302], [7.766, 10.062, 7.905], [8.042, 7.376, 1.907], [3.383, 0.682, 10.598], [1.286, 9.294, 5.841], [2.416, 1.287, 6.598], [10.105, 9.78, 9.084], [4.999, 0.984, 6.101], [10.621, 5.175, 10.108], [9.078, 6.119, 4.097], [8.243, 0.828, 9.993], [9.7, 2.915, 0.444]], "Si": [[7.426, 6.258, 7.23], [3.888, 1.159, 7.23], [4.012, 3.935, 8.682], [6.067, 4.953, 10.577], [10.395, 4.323, 0.823], [3.812, 9.576, 2.903], [0.564, 9.311, 10.125], [9.336, 6.842, 2.691], [3.1, 5.962, 4.313], [7.782, 9.211, 6.521], [5.549, 10.497, 5.14], [8.893, 4.894, 5.149], [4.369, 1.336, 1.096], [1.013, 1.681, 7.323], [3.587, 9.988, 9.642], [4.391, 6.306, 6.738], [8.503, 10.04, 9.325], [1.093, 6.343, 9.924]], "Ta": [[1.138, 5.099, 6.879], [3.061, 4.497, 1.166], [7.75, 2.181, 0.522]], "Y": [[1.314, 1.726, 0.221], [6.159, 8.359, 0.99], [8.64, 6.71, 10.394], [8.588, 1.283, 4.254]]}}, "run_times": ["a learned potential's quench at 7 K/ps in LAMMPS, 4 melts to a run, 4 runs (399 to 402 atoms): 3,354 to 4,315 s each on 4 vCPUs (AMD EPYC).", "a learned potential's quench of 6 small cells in LAMMPS (80 atoms): 338 s on 4 vCPUs (AMD EPYC).", "r²SCAN relaxation, 6 runs (77 to 83 atoms): 47 to 110 s each on 16 vCPUs (Intel Xeon).", "r²SCAN single point, 6 runs (77 to 83 atoms): 8 to 23 s each on 16 vCPUs (Intel Xeon).", "HSE06 single point, 6 runs (77 to 83 atoms): 16 to 28 s each on 16 vCPUs (Intel Xeon)."]}